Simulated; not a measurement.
{"formula": "BaWO3(SeO3)", "space_group": "P2_1/c", "property": "effective masses", "method": {"name": "r²SCAN without spin–orbit coupling or phonons, as the bare bands' conductivity masses, averaged over each edge's carriers at 300 K", "program": "The DFT code and BoltzTraP2 26.3.1", "known_error": "We have no test on bands as narrow as its holes', whose masses depend strongly on the functional, and whose real carriers often hop as small polarons, while in our tests the electrons' masses of 12 semiconductors were 8% off HSE06's."}, "notes": ["A carrier's mass is the harmonic mean over directions.", "The distance to the next band is the least at one k-point, among the states within 0.1 eV of the edge.", "Spin–orbit coupling on its heavy atoms can change the masses markedly.", "Coordinates of k are in the reciprocal axes of the conventional cell.", "The remaining notes are on the crystal's structure and ground state.", "In a wide-gap oxide of Ti, V, Nb, Ta, Mo or W, the gap in r²SCAN is typically 0 to 15% below the measured edge of absorption, by our tests."], "caution": "Some of these results are doubtful; see the notes after them.", "structure": {"cell": {"a": 6.302, "b": 10.174, "c": 8.399, "beta": 94.8}, "sites": [["Ba", "4e", 0.2462, 0.1908, 0.0115], ["W", "4e", 0.2671, 0.5806, 0.2309], ["Se", "4e", 0.2096, 0.601, 0.8228], ["O", "4e", 0.0615, 0.0207, 0.2285], ["O", "4e", 0.0851, 0.7375, 0.7388], ["O", "4e", 0.1077, 0.6138, 0.0034], ["O", "4e", 0.3089, 0.089, 0.6976], ["O", "4e", 0.3137, 0.5889, 0.4423], ["O", "4e", 0.4939, 0.153, 0.3251]], "relaxed_in": "r²SCAN", "starting_structure": "a guess, made by putting other elements into another crystal's structure, and relaxing or resizing it with learned potentials"}, "values": {"electron_mass_mₑ": 2.2, "electron_masses_by_direction_mₑ": {"along b": 1.2, "at 17° from the normal to the bc plane": 2.9, "at 17° from c": 6.7}, "electron_density_of_states_mass_mₑ": 2.8, "effective_density_of_conduction_states_at_300_K_per_cm3": 1.2e+20, "conduction_bottom_at": "Γ", "distance_to_the_next_conduction_band_eV": 0.0, "hole_mass_mₑ": 3.7, "hole_masses_by_direction_mₑ": {"along a": 1.4, "along b": 13, "normal to the ab plane": 30}, "hole_density_of_states_mass_mₑ": 11, "effective_density_of_valence_states_at_300_K_per_cm3": 8.8e+20, "valence_top_at": "near k = (0.5, 0.33, 0)", "distance_to_the_next_valence_band_eV": 0.0}, "ground_state": {"method": "r²SCAN", "program": "dft", "energy_above_hull_meV_per_atom": 0, "magnetic_order": "none"}, "notes_on_the_results": {"notes": ["HSE06 puts the valence top at zone-boundary point k = (0.5, 0, 0), so the holes' masses may differ from these."]}, "run_times": {"this_property": ["r²SCAN single point with band energies, 6 runs (36 atoms, 24 k-points): from 9 s (bands at 1 k-point) to 77 s (bands at 320 k-points) on 16 vCPUs (AMD EPYC), summing to 4.2 min.", "BoltzTraP2, band interpolation and Boltzmann transport (36 atoms, 11 bands, 502 irreducible k-points): 6 s on 4 vCPUs (AMD EPYC).", "Together these used 68 vCPU-minutes."]}}